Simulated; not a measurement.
{"property": "nucleation of a metal on a surface: a small cluster, flat against heaped", "metal": "Mg", "atoms": 2, "substrate": "monolayer 1T-PtSe₂", "series": ["Mg clusters on monolayer 1T-PtSe₂, by the number of atoms", "Clusters of 2 atoms on monolayer 1T-PtSe₂, by the metal", "Clusters of 2 Mg atoms, by the substrate"], "slab": "It's one free-standing layer. Its cell has 48 atoms.", "method": "Plane-wave PAW DFT, with a dipole correction, a 2×2 k-mesh and 0.03 eV of Gaussian smearing, from which the energies are extrapolated to none. r²SCAN+rVV10 (cutoff 570 eV) chose the structures. PBEsol (420 eV) and rev-vdW-DF2 (420 eV) relaxed those again wherever they give a value, with no wider search. Each of these has its own lattice constant. HSE06+D3(BJ) (420 eV) gives single points on r²SCAN+rVV10's structures. In the DFT code each final energy had a search for lower electronic states with collinear spins, which doesn't try every magnetic order. There is no spin–orbit, zero-point or thermal term, and no vibrations were calculated. The free atom is in each method's lowest state, which needn't be the real atom's.", "search": "The learned potentials PET-MAD-S v1.6.0 and PET-OMat-S v1.0.0 (with D3) and a third one relaxed 350 random, grown and altered starts, and any that split or came within 4.3 Å of its periodic image was dropped. r²SCAN+rVV10 at 450 eV on a 1×1 k-mesh shifted off Γ began to relax 14 of their low structures, and went on with 8, of which 3 had the full settings. A potential also chose some of the relaxations' steps, but every structure here ends on DFT's own forces (at most 0.06 eV/Å, or 0.08 in the other relaxed methods).", "definitions": "A cluster is heaped if an atom sits on top of others, or stands over 1.2 Å above one and clearly further from the slab, so an upright one counts. Any other is called flat, and can be tilted, puckered or even three-dimensional. Either may be a saddle. One under which a bond of the slab has parted counts apart, as reacted. Reactions, alloying and defects weren't searched for. But for their difference, the energies are of the lower of flat and heaped, and a positive binding is a gain.", "known_errors": "This method missed our own marks against measurements. In r²SCAN+rVV10, dimers' binding on metals had a median error of 47% (0.09 eV; always guessing the measured median gives 34%), too strong in 6 of 14, with the right sign in 10 of 11 changes over 0.1 eV. Lone atoms' binding, nearly all on metals, had a median error of 26% (0.53 eV; always guessing the measured median gives 15%), too strong in 21 of 26, with the right sign in 48 of 62 changes over 0.1 eV. Whether the flat cluster of six is the lower gave the observed wetting in 50 of 59 pairs, and wrongly said 'wets' in 9 and 'does not wet' in 0, while guessing that metals alone are wetted gets 50. No nitride, silica or passivated face was among these. A search of twice the effort from another seed, on 25 random pairs of this sort, ended over 0.1 eV lower for 8 of 129 structures and as much higher for 1 (by at most 1.2 eV, or 11% of that one's binding against free atoms). It found 6 forms that the first hadn't, and missed 3. With a denser mesh (and a metal one layer thicker) or a wider sheet, the binding per atom of 12 clusters of four against free atoms moved by at most 0.09 eV (2%). Heaped less flat moved by at most 0.11 eV (10% of its mean size), but for one case whose new search missed the lowest heap, by 2.0 eV.", "energies_eV": {"heaped less flat, for the whole cluster (positive if flat is lower)": {"r²SCAN+rVV10": 0.44, "PBEsol": 0.54, "rev-vdW-DF2": 0.41, "HSE06+D3(BJ)": 0.52}, "binding per atom, against lone adatoms": {"r²SCAN+rVV10": -0.01, "PBEsol": 0.0, "rev-vdW-DF2": -0.02, "HSE06+D3(BJ)": 0.05}, "binding of the last atom, against a lone adatom": {"r²SCAN+rVV10": -0.01, "PBEsol": -0.01, "rev-vdW-DF2": -0.04, "HSE06+D3(BJ)": 0.11}, "energy per atom over the bulk metal": {"r²SCAN+rVV10": 0.83, "PBEsol": 0.76, "rev-vdW-DF2": 0.59}, "binding per atom, against free atoms": {"r²SCAN+rVV10": 0.98, "PBEsol": 0.96, "rev-vdW-DF2": 0.79, "HSE06+D3(BJ)": 0.96}}, "agreement_on_the_sign": {"heaped less flat, for the whole cluster (positive if flat is lower)": "all 4 methods agree", "binding per atom, against lone adatoms": "too close to tell, as a value is within 0.04 eV of zero"}, "structures_in_r²SCAN+rVV10": {"surface_cell_ang": [[14.74, 0.0], [7.37, 12.76]], "flat": {"shape": "a line", "raised_atoms": 0, "distances_between_neighbours_ang": [2.97], "each_atom's_nearest_in_the_slab_ang": ["Se 2.71, Se 2.71", "Se 2.68, Se 2.70, Se 2.76"], "heights_over_the_clean_slab's_highest_atom_but_H_ang": [2.08, 1.74], "largest_move_of_a_slab_atom_but_H_ang": 0.17, "atoms'_Hirshfeld_moments_muB": [0.0, 0.0], "moment_of_the_cell_muB": 0.0, "highest_filled_and_lowest_empty_level_on_the_mesh_from_the_vacuum_eV": [-4.17, -3.98], "binding_within_the_cluster_lifted_off_and_frozen_eV": 0.01, "binding_of_that_frozen_cluster_to_the_slab_eV": 1.96, "distance_to_its_periodic_image_ang": 11.8, "atoms_from_its_middle_ang": ["Mg -0.51 -1.39 0.17", "Mg 0.51 1.39 -0.17"], "nearest_slab_atoms_ang": ["Se 0.42 3.48 -1.84", "Se 2.37 0.29 -1.80", "Se 0.46 -2.97 -1.80", "Se -1.45 0.27 -1.77"]}, "heaped": {"shape": "a line", "raised_atoms": 1, "distances_between_neighbours_ang": [3.0], "each_atom's_nearest_in_the_slab_ang": ["Se 5.06", "Se 2.66, Se 2.66, Se 2.67, Pt 2.95"], "heights_over_the_clean_slab's_highest_atom_but_H_ang": [4.64, 1.64], "largest_move_of_a_slab_atom_but_H_ang": 0.06, "bader_charge_e": 1.24, "atoms'_Hirshfeld_moments_muB": [0.3, 0.1], "moment_of_the_cell_muB": 1.0, "work_function_eV": 3.7, "binding_within_the_cluster_lifted_off_and_frozen_eV": 0.03, "binding_of_that_frozen_cluster_to_the_slab_eV": 1.51, "distance_to_its_periodic_image_ang": 14.7, "atoms_from_its_middle_ang": ["Mg 0.00 0.01 1.50", "Mg 0.00 -0.01 -1.50"], "nearest_slab_atoms_ang": ["Se 0.00 -2.15 -3.09", "Se -1.86 1.06 -3.09", "Se 1.85 1.06 -3.09", "Pt 0.00 -0.01 -4.45"]}}, "states_in_HSE06+D3(BJ)": {"flat": {"moment_of_the_cell_muB": 0.0, "highest_filled_and_lowest_empty_level_on_the_mesh_from_the_vacuum_eV": [-4.18, -3.78]}, "heaped": {"moment_of_the_cell_muB": 1.0, "work_function_eV": 3.53}, "clean slab": {"band_edges_from_the_vacuum_on_a_3x3_mesh_through_Gamma_eV": [-6.08, -4.12]}, "D3's_part_of_heaped_less_flat_which_can_jump_with_coordination_eV": 0.18}, "lone_adatom": {"binding_against_the_free_atom_eV": {"r²SCAN+rVV10": 0.99, "PBEsol": 0.96, "rev-vdW-DF2": 0.81, "HSE06+D3(BJ)": 0.91}, "in_r²SCAN+rVV10": {"each_atom's_nearest_in_the_slab_ang": ["Se 2.60, Se 2.60, Se 2.60"], "heights_over_the_clean_slab's_highest_atom_but_H_ang": [1.56], "largest_move_of_a_slab_atom_but_H_ang": 0.15, "bader_charge_e": 1.26, "atoms'_Hirshfeld_moments_muB": [0.0], "moment_of_the_cell_muB": 0.0, "highest_filled_and_lowest_empty_level_on_the_mesh_from_the_vacuum_eV": [-4.33, -3.99]}}, "free_atom's_unpaired_electrons": {"r²SCAN+rVV10": 0.0, "PBEsol": 0.0, "rev-vdW-DF2": 0.0, "HSE06+D3(BJ)": 0.0}, "bulk_metal_cohesive_energy_eV": {"r²SCAN+rVV10": 1.82, "PBEsol": 1.72, "rev-vdW-DF2": 1.37}, "clean_slab_in_r²SCAN+rVV10": {"band_edges_from_the_vacuum_on_a_3x3_mesh_through_Gamma_eV": [-5.95, -4.36]}, "run_times": ["relaxations with a learned potential, and not DFT, 6 runs (49 to 50 atoms): 1 to 6 s each on one shared H100.", "search for a cluster's structures on the learned potential PET-MAD-S v1.6.0, 2 runs (49 to 50 atoms): 56 to 281 s each on 8 vCPUs (AMD EPYC, Intel Xeon).", "search for a cluster's structures on the learned potential PET-OMat-S v1.0.0, 2 runs (49 to 50 atoms): 46 to 174 s each on 8 vCPUs (AMD EPYC, Intel Xeon).", "r²SCAN+rVV10 points of a first look at a cluster, in the DFT code, 7 runs (49 to 50 atoms): 10 to 16 s each on one H100.", "r²SCAN+rVV10 points of a first look at a cluster (first steps chosen on PET-MAD-S v1.6.0, corrected to them), in the DFT code, 6 runs (49 to 50 atoms): 16 to 28 s each on one H100.", "r²SCAN+rVV10 points of a first look at a cluster (first steps chosen on PET-OMat-S v1.0.0, corrected to them), in the DFT code, 7 runs (49 to 50 atoms): 15 to 19 s each on one H100.", "r²SCAN+rVV10 points that relax a cluster, in the DFT code, 6 runs (49 to 50 atoms): 11 to 17 s each on one H100.", "r²SCAN+rVV10 points that relax a cluster (first steps chosen on PET-OMat-S v1.0.0, corrected to them), in the DFT code, 4 runs (49 to 50 atoms): 21 to 55 s each on one H100.", "r²SCAN+rVV10 points that relax a cluster (first steps chosen on PET-MAD-S v1.6.0, corrected to them), in the DFT code, 2 runs (49 to 50 atoms): 16 to 36 s each on one H100.", "r²SCAN+rVV10 points that relax a cluster, with the search for lower states (first steps chosen on PET-MAD-S v1.6.0, corrected to them), in the DFT code (50 atoms): 42 s on one H100.", "r²SCAN+rVV10 points that relax a cluster, with the search for lower states, in the DFT code, 3 runs (49 to 50 atoms): 44 to 85 s each on one H100.", "PBEsol points that relax a cluster, with the search for lower states (first steps chosen on PET-MAD-S v1.6.0, corrected to them), in the DFT code (50 atoms): 24 s on one H100.", "rev-vdW-DF2 points that relax a cluster, with the search for lower states (first steps chosen on PET-MAD-S v1.6.0, corrected to them), in the DFT code (50 atoms): 25 s on one H100.", "HSE06+D3(BJ) single point of a cluster on its slab, with the search for lower states, in the DFT code, 3 runs (49 to 50 atoms): 45 to 121 s each on one H100.", "r²SCAN+rVV10 single points of a cluster lifted off its slab, with the search for lower states, in the DFT code, 2 runs (2 atoms): 9 s each on one H100.", "PBEsol points that relax a cluster, with the search for lower states, in the DFT code (50 atoms): 20 s on one H100.", "rev-vdW-DF2 points that relax a cluster, with the search for lower states, in the DFT code (50 atoms): 20 s on one H100.", "r²SCAN+rVV10 scan of a sheet's lattice constant in the DFT code (3 atoms): 21 s on 8 vCPUs (AMD EPYC).", "r²SCAN+rVV10 relaxation of a clean slab (48 atoms): 205 s on 16 vCPUs (AMD EPYC).", "test of whether clusters break a slab's bonds, on the learned potential PET-MAD-S v1.6.0 (52 atoms): 69 s on 4 vCPUs (AMD EPYC).", "test of whether clusters break a slab's bonds, on the learned potential PET-OMat-S v1.0.0 (52 atoms): 57 s on 4 vCPUs (AMD EPYC).", "drawing of a cluster's random starts, 14 runs (49 to 54 atoms): 3 to 5 s each on 4 vCPUs (AMD EPYC, Intel Xeon).", "r²SCAN+rVV10 points that relax a cluster, with the search for lower states (first steps chosen on PET-OMat-S v1.0.0, corrected to them), in the DFT code (49 atoms): 42 s on one H100.", "PBEsol scan of a sheet's lattice constant in the DFT code (3 atoms): 13 s on 8 vCPUs (AMD EPYC).", "PBEsol relaxation of a clean slab, 2 runs (48 atoms): 14 to 170 s each on 16 vCPUs (AMD EPYC, Intel Xeon).", "PBEsol points that relax a cluster, with the search for lower states (first steps chosen on PET-OMat-S v1.0.0, corrected to them), in the DFT code (49 atoms): 24 s on one H100.", "rev-vdW-DF2 scan of a sheet's lattice constant in the DFT code (3 atoms): 20 s on 8 vCPUs (AMD EPYC).", "rev-vdW-DF2 relaxation of a clean slab, 2 runs (48 atoms): 17 to 191 s each on 16 vCPUs (AMD EPYC, Intel Xeon).", "rev-vdW-DF2 points that relax a cluster, with the search for lower states (first steps chosen on PET-OMat-S v1.0.0, corrected to them), in the DFT code (49 atoms): 25 s on one H100.", "r²SCAN+rVV10 single point of a clean slab, with the search for lower states, in the DFT code (48 atoms): 186 s on 16 vCPUs (AMD EPYC).", "r²SCAN+rVV10 states of a free atom in the DFT code (1 atoms): 65 s on 8 vCPUs (AMD EPYC).", "r²SCAN+rVV10 relaxation of a bulk metal in the DFT code (2 atoms): 13 s on 8 vCPUs (AMD EPYC).", "r²SCAN+rVV10 single point of a clean slab, for its band edges, in the DFT code (48 atoms): 9 s on one H200.", "PBEsol single point of a clean slab, with the search for lower states, in the DFT code (48 atoms): 60 s on 16 vCPUs (AMD EPYC).", "PBEsol states of a free atom in the DFT code (1 atoms): 6 s on 8 vCPUs (AMD EPYC).", "PBEsol relaxation of a bulk metal in the DFT code (2 atoms): 7 s on 8 vCPUs (AMD EPYC).", "rev-vdW-DF2 single point of a clean slab, with the search for lower states, in the DFT code (48 atoms): 66 s on 16 vCPUs (AMD EPYC).", "rev-vdW-DF2 states of a free atom in the DFT code (1 atoms): 15 s on 8 vCPUs (AMD EPYC).", "rev-vdW-DF2 relaxation of a bulk metal in the DFT code (2 atoms): 13 s on 8 vCPUs (AMD EPYC).", "HSE06+D3(BJ) single point of a clean slab, with the search for lower states, in the DFT code (48 atoms): 43 s on one H200.", "HSE06+D3(BJ) states of a free atom in the DFT code (1 atoms): 37 s on 8 vCPUs (AMD EPYC 9755).", "HSE06+D3(BJ) single point of a clean slab, for its band edges, in the DFT code (48 atoms): 16 s on one H200."]}